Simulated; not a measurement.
{"reaction": "Ru(C2H5)Cp(CO)2 + Si2Cl6 → Ru(SiCl3)Cp(CO)2 + SiCl3CH2CH3", "what": "Silylation in the gas: C2H5 on Ru changes places with SiCl3 on the Si of Si2Cl6.", "abbreviations": {"Cp": "cyclopentadienyl, C5H5"}, "about": "One reaction of two uncharged molecules in the gas. The first is a precursor for atomic layer or chemical vapour deposition, a fragment of one or the product of its earlier exchanges, and the other a co-reactant, etchant, by-product or radical that it may meet. Such reactions run where doses overlap, and are only analogues of those on a surface. The reaction was listed by rule, so the same pair may react faster in another way, and its molecules may never have been made. Each is taken as a monomer, though some, such as BH3 and many of Al's, dimerise. Formulas show which atoms are joined, and no multiple bonds.", "method": {"program": "PySCF 2.15.1, in Gaussian basis sets with density fitting. Elements beyond Kr have scalar-relativistic core potentials, and lighter ones no relativity.", "search": "The learned potential OrbMol-v2 searched each molecule's shapes, conformers and spins. It sought the path from random guesses with the bonds half made, and by drawing the free molecules together, and followed each saddle down on both sides. Isomers of one complex are taken to interconvert freely.", "structures": "The lowest few forms of each molecule and the lowest path's saddles were relaxed in ωB97X-D3(BJ), in def2-TZVP with def2-SVP on C and H. So were that path's intermediates, and the reactants' complex and the deepest one where the potential binds them by over 34 kJ/mol, in one whole spin. That functional also gave the harmonic vibrations (by finite differences), the dipoles, the Mayer bond orders and the Hirshfeld charges, whose free atoms are spherical, spin-restricted Hartree–Fock ones.", "energies": "Single points on those structures in def2-TZVPD, with no counterpoise correction. ωB97M-V is the main method, and each molecule has the spin that is lowest in it. Open shells are unrestricted, and so is a singlet saddle, pair's complex or molecule with a partly filled d shell, where ωB97X-D3(BJ) finds that lower. Those states were tested for stability only in that functional, from which the others start. The d⁰ molecules of Cr, Ru and Os were tested too, unless a doubt says otherwise, but are taken as open shells only where all four functionals prefer that by 8 kJ/mol or more, since exact exchange favours it. Other singlet molecules are restricted and untested. r²SCAN has no exact exchange, and usually puts barriers too low. Spin–orbit coupling is left out, but for the levels of free O, OH and halogen atoms, which are from separate first-order PBE0 runs in our DFT code.", "thermal_terms": "Ideal gases at 1 bar, of rigid rotors with unscaled harmonic vibrations, each in one conformer. The entropy of modes under about 100 cm⁻¹ is damped by Grimme's formula. All the methods share these terms."}, "known_errors": ["Against measurements on small molecules, ωB97M-V missed three of our five marks. Its reaction enthalpies are off by 7 kJ/mol on average (8%) in 27 cases with no transition metal, which passed, and by 20 (24%) in 14 with one, which missed. Its 16 rates of abstraction are off threefold on average, which passed. Its 12 other rates are off twentyfold, and their changes between like cases by 106%, which missed. The worst are its only two of transition metals: Ti(NMe2)4 with NH3 is ten million times too slow, for no known reason, and Fe(CO)4 with H2, which changes spin, 20,000 times too fast. Its 20 activation energies are off by 7 kJ/mol (42%), which missed. In that order CCSD(T), which lacks that Ti case, is off by 6%, 16%, elevenfold, eightfold and 21%. Four more cases have no calculated rate. Nearly all the rates are of silanes and germanes, and none is of Mo, W, Ru, Rh or Ir, nor of an exchange between centres, a silylation, an addition to an oxo or a transfer of O.", "In 47 random cases with a rate, most of them small, a separate search from other random starts gave one over ten times higher in 1 (2%), by 300,000 times, and over ten times lower in 2.", "DFT refines only the potential's lowest saddle for a stage, unless that fails. "], "molecules": {"Ru(C2H5)Cp(CO)2": {"spin": "singlet", "reacting_bonds": ["Ru–C 2.13 Å, order 0.91"], "charges_e": ["Ru +0.33"], "dipole_D": 2.94, "symmetry_number": 1}, "Si2Cl6": {"spin": "singlet", "reacting_bonds": ["Si–Si 2.31 Å, order 0.90"], "charges_e": ["Si +0.24"], "dipole_D": 0.0, "symmetry_number": 6}, "Ru(SiCl3)Cp(CO)2": {"spin": "singlet", "reacting_bonds": ["Ru–Si 2.30 Å, order 0.94"], "charges_e": ["Ru +0.25"], "dipole_D": 6.01, "symmetry_number": 1}, "SiCl3CH2CH3": {"spin": "singlet", "reacting_bonds": ["Si–C 1.84 Å, order 1.13"], "charges_e": ["Si +0.36"], "dipole_D": 2.16, "symmetry_number": 1}}, "reaction_enthalpy_at_298_K_kJ_mol": {"ωB97M-V": -193.6, "PW6B95-D3(BJ)": -180.2, "PBE0-D3(BJ)": -179.9, "r²SCAN-D4": -172.2, "range": "21.4 kJ/mol, 12% of their mean size", "signs": "agree"}, "of_which_zero_point_kJ_mol": 1.7, "reaction_entropy_at_298_K_J_mol_K": -0.4, "ωB97M-V_reaction_free_energy_at_1_bar_kJ_mol": {"100 °C": -193.7, "200 °C": -193.9, "300 °C": -194.3, "400 °C": -194.6}, "paths": [{"whole_spin": "singlet", "tries": 224, "path": "The lowest found, which DFT didn't confirm whole, so it has no rate. A lower one may exist.", "stages": [{"no_saddle_in_DFT": "The potential has one between the reactants' complex and the products' complex. Its run crashed, or ran out of time or memory."}], "lowest_complexes_found": [{"what": "the products' complex", "enthalpy_over_the_free_reactants_at_298_K_kJ_mol": {"ωB97M-V": -217.6, "PW6B95-D3(BJ)": -205.2, "PBE0-D3(BJ)": -203.4, "r²SCAN-D4": -191.9, "range": "25.7 kJ/mol, 13% of their mean size", "signs": "agree"}, "entropy_at_298_K_J_mol_K": -178.9, "parting": ["Ru–C 4.82 Å, order 0.00", "Si–Si 5.26 Å, order 0.00"], "forming": ["Ru–Si 2.30 Å, order 0.93", "Si–C 1.84 Å, order 1.14"], "charge_on_the_first_reactants_atoms_e": 0.2}]}], "doubts": ["Some of these results are doubtful; see the notes after them."], "notes_on_the_results": {"doubts": ["On the potential the singlet saddle's descent towards the reactants stops in a strained form, about 101 kJ/mol over them. The way between the two wasn't sought, so the barrier may be higher."]}, "run_times": ["search over shapes, conformers and spins, with the learned potential OrbMol-v2, 4 runs (8 to 22 atoms): 16 to 219 s each on 4 vCPUs (AMD EPYC).", "ωB97X-D3(BJ) relaxations and vibrations, and single points in four functionals, in PySCF, 3 runs (8 to 22 atoms): 343 to 4,046 s each on 8 vCPUs (AMD EPYC).", "ωB97X-D3(BJ) relaxations and vibrations, and single points in four functionals, in PySCF (19 atoms): 4,249 s on 16 vCPUs (AMD EPYC).", "search for a reaction's path, with the learned potential OrbMol-v2, 2 runs (30 atoms): 2,230 to 2,353 s each on 16 vCPUs (AMD EPYC).", "a saddle search in PySCF, with no result as it passed its time limit: 60,004 s on 32 vCPUs (AMD EPYC).", "a saddle search in PySCF, with no result as it passed its time limit: 60,004 s on 60 vCPUs (Intel Xeon).", "ωB97X-D3(BJ) relaxation of a complex, its vibrations, and single points in four functionals, in PySCF (30 atoms): 14,673 s on 32 vCPUs (AMD EPYC)."]}